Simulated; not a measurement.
{"formula": "SrCuN", "space_group": "C2/c", "property": "Bader charges", "method": {"name": "r²SCAN, with Bader's analysis of the density", "program": "our DFT code", "known_error": "In our tests on over 100 crystals, our DFT code's and VASP's mean charges of an element differed by 0.01 e in the median, and by about 0.3 e at most, in perchlorates, where our DFT code's match a calculation with all the electrons."}, "notes": ["A Bader charge is not an oxidation state: in a salt it's usually smaller, and in an alloy it also counts how the atoms share the space.", "Our own script averages the atoms' charges, and gives any maximum of the density on a bond between two like atoms of a non-metal or metalloid to those atoms."], "values": {"mean_charges_e": {"Sr": 1.44, "Cu": 0.17, "N": -1.61}, "mean_basin_volumes_Å3": {"Sr": 19.0, "Cu": 18.4, "N": 16.6}}, "structure": {"cell": {"a": 13.924, "b": 5.345, "c": 8.946, "beta": 103.41}, "sites": [["Sr", "4e", 0, 0.2719, 0.25], ["Sr", "8f", 0.1682, 0.2366, 0.6262], ["Cu", "4c", 0.25, 0.25, 0], ["Cu", "8f", 0.0723, 0.2448, 0.9333], ["N", "4a", 0, 0, 0], ["N", "8f", 0.1615, 0.4797, 0.884]], "relaxed_in": "r²SCAN", "starting_structure": "a guess, made by putting other elements into another crystal's structure, and relaxing or resizing it with learned potentials"}, "ground_state": {"method": "r²SCAN", "program": "our DFT code", "energy_above_hull_meV_per_atom": 0, "magnetic_order": "none"}, "notes_on_the_results": {"notes": ["The remaining notes are on the crystal's structure and ground state.", "At its size, the gap in r²SCAN is typically 20 to 40% too narrow, by our tests, and can be under half the real one."]}, "run_times": {"this_property": ["Our DFT code, r²SCAN single point with Bader charges (18 atoms, 120 k-points): 21 s on 16 vCPUs (AMD EPYC)."]}}